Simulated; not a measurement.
{"series": "Diffusion of W along the Σ9 (221)[1-10] symmetric tilt boundary of metals", "what_changes": "the host", "about": "These values are gathered from the members' own records, and the series may have further members that aren't given here. A pair of members is compared in the methods that have both. The methods disagree on it if two put it in opposite orders, each by more than any stated margin, and it's otherwise too close to tell if one is within that margin. Signs are counted likewise. A percentage is null where the mean size is within the margin. Agreement between methods doesn't show that they're right.", "quantities": [{"quantity": "activation energy in the easiest direction, in eV", "methods_and_checks": ["r²SCAN forms and saddles in the DFT code, from a learned potential's search, with the other methods as single points on those structures, scaled to their own lattices. They're at 0 K, with one defect in a small periodic cell. Each activation energy counts from the lowest state in its own cell, so a boundary that binds the mover can have a higher one than the crystal and still carry more. H, B, C, N and O were made to travel only as interstitials. This sort missed its lab check, of activation energies in metals. Differences between guests in one metal were off by 0.41 eV, or 148% of their measured size. Differences between metals' self-diffusion were off by 0.50 eV, or 54% of their measured size. Most guests' measurements are of the triple product, which includes segregation, and were compared with the route's top over the guest in the perfect crystal. The median of three of our higher-energy boundaries stood for a polycrystal. Each was taken in its easiest direction, though a real polycrystal needs the harder ones too."], "members": [{"member": "Mo (bcc)", "note": "For W as an interstitial, or on a site beside an interstitial Mo atom, at the boundary: in this narrow cell it can travel through its periodic image, by a closed row of displaced atoms or by leaving a part of itself behind, which is no lone defect's route. Such forms, and the hops whose proposed paths do so, were set aside. ", "r²SCAN": 1.74, "PBEsol": 1.67, "RPBE": 1.51}, {"member": "Rh (fcc)", "r²SCAN": 2.56, "PBEsol": 2.7, "RPBE": 2.36}, {"member": "Ir (fcc)", "r²SCAN": 3.42, "PBEsol": 3.55, "RPBE": 3.19}], "agreement": {"margin": 0.05, "all methods": {"on_each_member's_sign": {"agree": 3, "disagree": 0}, "on_each_pair's_order": {"agree": 3, "disagree": 0}}, "PBEsol against r²SCAN": {"on_each_member's_sign": {"agree": 3, "disagree": 0}, "on_each_pair's_order": {"agree": 3, "disagree": 0}, "mean_difference": 0.0667, "mean_absolute_difference_as_percent_of_the_mean_size": 4.4, "mean_absolute_difference_in_changes_between_members_as_percent_of_their_mean_size": 12.5}, "RPBE against r²SCAN": {"on_each_member's_sign": {"agree": 3, "disagree": 0}, "on_each_pair's_order": {"agree": 3, "disagree": 0}, "mean_difference": -0.22, "mean_absolute_difference_as_percent_of_the_mean_size": 8.5, "mean_absolute_difference_in_changes_between_members_as_percent_of_their_mean_size": 1.8}}}, {"quantity": "segregation energy of the lowest state, in eV (negative where it's bound)", "methods_and_checks": ["r²SCAN forms and saddles in the DFT code, from a learned potential's search, with the other methods as single points on those structures, scaled to their own lattices. They're at 0 K, with one defect in a small periodic cell. Each activation energy counts from the lowest state in its own cell, so a boundary that binds the mover can have a higher one than the crystal and still carry more. H, B, C, N and O were made to travel only as interstitials. This sort missed its lab check, of activation energies in metals. Differences between guests in one metal were off by 0.41 eV, or 148% of their measured size. Differences between metals' self-diffusion were off by 0.50 eV, or 54% of their measured size. Most guests' measurements are of the triple product, which includes segregation, and were compared with the route's top over the guest in the perfect crystal. The median of three of our higher-energy boundaries stood for a polycrystal. Each was taken in its easiest direction, though a real polycrystal needs the harder ones too."], "members": [{"member": "Mo (bcc)", "note": "For W as an interstitial, or on a site beside an interstitial Mo atom, at the boundary: in this narrow cell it can travel through its periodic image, by a closed row of displaced atoms or by leaving a part of itself behind, which is no lone defect's route. Such forms, and the hops whose proposed paths do so, were set aside. ", "r²SCAN": 0.01, "PBEsol": 0.0, "RPBE": 0.01}, {"member": "Rh (fcc)", "r²SCAN": -0.17, "PBEsol": -0.17, "RPBE": -0.15}, {"member": "Ir (fcc)", "r²SCAN": -0.2, "PBEsol": -0.2, "RPBE": -0.18}], "agreement": {"margin": 0.05, "all methods": {"on_each_member's_sign": {"agree": 2, "disagree": 0, "too_close_to_tell": 1}, "on_each_pair's_order": {"agree": 2, "disagree": 0, "too_close_to_tell": 1}}, "PBEsol against r²SCAN": {"on_each_member's_sign": {"agree": 2, "disagree": 0, "too_close_to_tell": 1}, "on_each_pair's_order": {"agree": 2, "disagree": 0, "too_close_to_tell": 1}, "mean_difference": -0.00333, "mean_absolute_difference_as_percent_of_the_mean_size": 2.6, "mean_absolute_difference_in_changes_between_members_as_percent_of_their_mean_size": 4.8}, "RPBE against r²SCAN": {"on_each_member's_sign": {"agree": 2, "disagree": 0, "too_close_to_tell": 1}, "on_each_pair's_order": {"agree": 2, "disagree": 0, "too_close_to_tell": 1}, "mean_difference": 0.0133, "mean_absolute_difference_as_percent_of_the_mean_size": 10.5, "mean_absolute_difference_in_changes_between_members_as_percent_of_their_mean_size": 9.5}}}, {"quantity": "activation energy in the easiest direction less the perfect crystal's, in eV", "methods_and_checks": ["r²SCAN forms and saddles in the DFT code, from a learned potential's search, with the other methods as single points on those structures, scaled to their own lattices. They're at 0 K, with one defect in a small periodic cell. Each activation energy counts from the lowest state in its own cell, so a boundary that binds the mover can have a higher one than the crystal and still carry more. H, B, C, N and O were made to travel only as interstitials. This sort missed its lab check, of activation energies in metals. Differences between guests in one metal were off by 0.41 eV, or 148% of their measured size. Differences between metals' self-diffusion were off by 0.50 eV, or 54% of their measured size. Most guests' measurements are of the triple product, which includes segregation, and were compared with the route's top over the guest in the perfect crystal. The median of three of our higher-energy boundaries stood for a polycrystal. Each was taken in its easiest direction, though a real polycrystal needs the harder ones too."], "members": [{"member": "Mo (bcc)", "note": "For W as an interstitial, or on a site beside an interstitial Mo atom, at the boundary: in this narrow cell it can travel through its periodic image, by a closed row of displaced atoms or by leaving a part of itself behind, which is no lone defect's route. Such forms, and the hops whose proposed paths do so, were set aside. ", "r²SCAN": -2.98, "PBEsol": -2.81, "RPBE": -2.7}, {"member": "Rh (fcc)", "r²SCAN": -1.62, "PBEsol": -1.73, "RPBE": -1.54}, {"member": "Ir (fcc)", "r²SCAN": -1.45, "PBEsol": -1.61, "RPBE": -1.39}], "agreement": {"margin": 0.05, "all methods": {"on_each_member's_sign": {"agree": 3, "disagree": 0}, "on_each_pair's_order": {"agree": 3, "disagree": 0}}, "PBEsol against r²SCAN": {"on_each_member's_sign": {"agree": 3, "disagree": 0}, "on_each_pair's_order": {"agree": 3, "disagree": 0}, "mean_difference": -0.0333, "mean_absolute_difference_as_percent_of_the_mean_size": 7.3, "mean_absolute_difference_in_changes_between_members_as_percent_of_their_mean_size": 21.6}, "RPBE against r²SCAN": {"on_each_member's_sign": {"agree": 3, "disagree": 0}, "on_each_pair's_order": {"agree": 3, "disagree": 0}, "mean_difference": 0.14, "mean_absolute_difference_as_percent_of_the_mean_size": 6.9, "mean_absolute_difference_in_changes_between_members_as_percent_of_their_mean_size": 14.4}}}, {"quantity": "activation energy of that mover's dilute flux in the easiest direction less the perfect crystal's, in eV (with the segregation energy counted)", "methods_and_checks": ["r²SCAN forms and saddles in the DFT code, from a learned potential's search, with the other methods as single points on those structures, scaled to their own lattices. They're at 0 K, with one defect in a small periodic cell. Each activation energy counts from the lowest state in its own cell, so a boundary that binds the mover can have a higher one than the crystal and still carry more. H, B, C, N and O were made to travel only as interstitials. This sort missed its lab check, of activation energies in metals. Differences between guests in one metal were off by 0.41 eV, or 148% of their measured size. Differences between metals' self-diffusion were off by 0.50 eV, or 54% of their measured size. Most guests' measurements are of the triple product, which includes segregation, and were compared with the route's top over the guest in the perfect crystal. The median of three of our higher-energy boundaries stood for a polycrystal. Each was taken in its easiest direction, though a real polycrystal needs the harder ones too."], "members": [{"member": "Mo (bcc)", "note": "For W as an interstitial, or on a site beside an interstitial Mo atom, at the boundary: in this narrow cell it can travel through its periodic image, by a closed row of displaced atoms or by leaving a part of itself behind, which is no lone defect's route. Such forms, and the hops whose proposed paths do so, were set aside. ", "r²SCAN": -2.97, "PBEsol": -2.8, "RPBE": -2.69}, {"member": "Rh (fcc)", "r²SCAN": -1.78, "PBEsol": -1.91, "RPBE": -1.69}, {"member": "Ir (fcc)", "r²SCAN": -1.65, "PBEsol": -1.81, "RPBE": -1.58}], "agreement": {"margin": 0.05, "all methods": {"on_each_member's_sign": {"agree": 3, "disagree": 0}, "on_each_pair's_order": {"agree": 3, "disagree": 0}}, "PBEsol against r²SCAN": {"on_each_member's_sign": {"agree": 3, "disagree": 0}, "on_each_pair's_order": {"agree": 3, "disagree": 0}, "mean_difference": -0.04, "mean_absolute_difference_as_percent_of_the_mean_size": 7.2, "mean_absolute_difference_in_changes_between_members_as_percent_of_their_mean_size": 25.0}, "RPBE against r²SCAN": {"on_each_member's_sign": {"agree": 3, "disagree": 0}, "on_each_pair's_order": {"agree": 3, "disagree": 0}, "mean_difference": 0.147, "mean_absolute_difference_as_percent_of_the_mean_size": 6.9, "mean_absolute_difference_in_changes_between_members_as_percent_of_their_mean_size": 15.9}}}]}